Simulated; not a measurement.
{"material": "Fm-3m TiC(100) on R-3m LiRhO₂(0001)", "family": "metals on semiconductors and insulators", "design": {"substrate": "LiRhO2", "film": "TiC", "fit": 1}, "method": "One abrupt interface between two stoichiometric slabs in vacuum, at 0 K, with the film strained to the substrate. Indices are on the axes of each space group's standard setting. Each crystal was relaxed beforehand in r²SCAN+rVV10 in VASP. The learned potential PET-MAD ranked its faces and endings, and with D3 chose the arrangement, and but for magnetic metals and some other magnets set the film's thinning and inner displacements and each slab's far face, which DFT holds as they are. r²SCAN+rVV10 in our DFT code (PAW, 480 eV, dipole correction) relaxed up to 6 Å on each side of the interface, and the same atoms of each slab alone, for up to three pairs of endings. The values are those of the pair with the highest work of separation less the cost of its two cuts, which is the potential's less what the bare slabs gain in DFT. Band edges are those of the unstrained bulk crystals in HSE06, plus any spin–orbit shift from r²SCAN in VASP, lined up by the atoms' potentials in each slab's middle, and followed to the interface along any field there.", "check_against_measurements": {"summary": "The barriers were compared with published measurements on 249 pairs, whatever face was measured and with a pair's two barriers related by its measured gap, and were 0.45 eV off for electrons and 0.53 for holes (root mean square), with the largest misses on wide gaps. Their differences between two substrates under one metal beat predicting none, though for electrons only narrowly without the gaps of over 5 eV, but those between two metals on one substrate didn't: they were 0.44 eV off against 0.38, though 70% of those measured at 0.2 eV or more had the right sign. The works were compared with those of 62 pairs, mostly from liquid drops on ceramics or glass and then raised by 28% (the median by which the solid metals' calculated surface energies exceed their liquids' measured surface tensions), and were 0.76 J/m² too high on average, most of all on nitrides, SiC and diamond, and their differences were worse than predicting none (1.04 against 0.54 J/m²). The dipole is unchecked. Where two metals' barriers were calculated to differ by 0.65 eV or more, the measured difference was typically a third of that, so a ranking of metals is the calculation's, and may not hold in real contacts. The 25 electron barriers that were calculated at 0.6 eV or less, with 1.5 eV or more for holes, were 0.5 eV too low on average. About a fifth of the library was added after this comparison: most of its magnets, ordered alloys and semimetals, every crystal of over 24 atoms, and those with Pr, Nd or a noble gas. Eleven electron barriers with those metals, seven of them Cr's, were then 0.77 eV off, or 0.43 without Cr on BN, which was 2.2 eV too low. Three more were stopped unfinished.", "properties": {"electron barrier": {"bar": "missed, with an error in a change of substrate of 0.63 eV, against a bar of 0.40 and 1.31 for predicting no change", "least_change_taken_as_resolved": "0.65 eV"}, "hole barrier": {"bar": "missed, with an error in a change of substrate of 0.80 eV, against a bar of 0.40 and 1.71 for predicting no change", "least_change_taken_as_resolved": "0.8 eV"}}, "failed": {"a barrier's change between two metals on one substrate": "an error of 0.44 eV, against a bar of 0.40 and 0.38 for predicting no change", "work of separation": "an error in a change of 1.04 J/m², against a bar of 0.45 and 0.54 for predicting no change"}}, "warnings": ["Nothing tests how far the two crystals would react in time, or whether this interface could be grown. Other faces, endings or oxygen contents can give very different values."], "caution": "Some of these results are doubtful; see the notes after them.", "substrate": {"formula": "LiRhO2", "space_group": "R-3m", "lattice_lengths_A": [3.034, 3.034, 13.973], "face": "(0001)", "cells_in_the_ending": 2, "outer_planes_before_relaxing": "Li, O₂ at 1.2 Å, Rh₂ at 2.3 Å", "on_the_relaxed_bare_face": "each element's outermost atom lies at a depth of 0.0 Å for Li, 0.8 Å for O and 1.9 Å for Rh", "hse06_gap_eV": 3.38, "r2scan_rvv10_gap_without_spin_orbit_coupling_eV": 1.85, "spin_orbit_coupling_included": true, "bare_ionisation_energy_eV": 3.8, "bare_electron_affinity_eV": 0.41}, "film": {"formula": "TiC", "space_group": "Fm-3m", "lattice_lengths_A": [4.326, 4.326, 4.326], "face": "(100)", "cells_in_the_ending": 1, "outer_planes_before_relaxing": "TiC, TiC at 2.2 Å", "on_the_relaxed_bare_face": "each element's outermost atom lies at a depth of 0.0 Å for C and 0.1 Å for Ti", "note": "The lattice lengths are the unstrained crystal's, and the bare levels the strained film's.", "bare_work_function_eV": 4.61}, "fit": "5 cells of TiC(100) on 6 of LiRhO₂(0001), with [011] along [1-210], in 47.8 Å² and 156 atoms; the film is strained by +3.1% and −0.8% in the plane and −0.4% along its normal", "values": {"electron_barrier_eV": 2.22, "hole_barrier_eV": 1.16, "work_of_separation_J_per_m2": 0.81, "shortest_distance_across_A": 2.1, "interface_dipole_eV": 1.98}, "standard_errors": {}, "definitions": {"electron_barrier_eV": "The substrate's conduction edge less the Fermi level.", "hole_barrier_eV": "The Fermi level less the substrate's valence edge.", "work_of_separation_J_per_m2": "The energy to part the interface into two relaxed slabs, with the film still strained.", "shortest_distance_across_A": "The shortest distance between an atom of the substrate and one of the film.", "interface_dipole_eV": "How far joining raises the film's levels against the substrate's, from where a common vacuum level puts them."}, "search": ["the learned potential PET-MAD, with D3's dispersion, relaxed 32 placings, and has a work of separation of 1.13 J/m² for this one", "LiRhO₂(0001) is made neutral by a partly filled outer plane, and ends, before relaxing and in 2 cells of its face, in Li, O₂ at 1.2 Å, Rh₂ at 2.3 Å", "TiC ends, before relaxing and in one cell of its face, in TiC, TiC at 2.2 Å"], "other_endings": [], "bonding": "shortest distance across 2.10 Å (C–Li, the film's atom first); contacts within 1.17 times their covalent radii and 0.7 Å of both atoms' shortest: C–Li 6.3 per nm² at 2.10–2.29 Å, Ti–Li 4.2 per nm² at 2.81 Å", "structure": {"cell_A": [[3.034, 0.0, 0.0], [0.0, 15.767, 0.0], [0.0, 0.0, 44.8]], "symbols": "Li O O Rh Rh O O Li Li O O Rh Rh O O Li Li O O Rh Rh O O Li Li O O Rh Rh O O Li Li O O Rh Rh O O Li Li O O Rh Rh O O Li Li O O Rh Rh O O Li Li O O Rh Rh O O Li Li O O Rh Rh O O Li Li O O Rh Rh O O Li Li O O Rh Rh O O Li Li O O Rh Rh O O Li Ti C Ti C Ti C Ti C Ti C Ti C Ti C Ti C Ti C Ti C Ti C Ti C Ti C Ti C Ti C Ti C Ti C Ti C Ti C Ti C Ti C Ti C Ti C Ti C Ti C Ti C Ti C Ti C Ti C Ti C", "substrate_atoms": 96, "positions_from_the_learned_potential_A": [[0.0, 3.55, 7.06], [1.52, 2.68, 7.84], [3.03, 5.22, 7.91], [3.03, 1.75, 8.93], [1.52, 4.39, 9.0], [1.51, 0.91, 10.03], [3.03, 3.47, 10.06], [1.52, 2.63, 11.27], [0.01, 5.25, 11.29], [0.0, 1.75, 12.51], [1.52, 4.38, 12.51], [1.52, 0.88, 13.6], [0.0, 3.5, 13.6], [0.0, 5.26, 14.68], [1.52, 2.63, 14.68], [0.0, 1.75, 15.92], [1.52, 4.38, 15.92], [1.52, 0.88, 17.17], [0.0, 3.5, 17.17], [0.0, 5.26, 18.25], [1.52, 2.63, 18.25], [1.52, 4.38, 19.34], [0.0, 1.75, 19.34], [1.51, 0.91, 20.63], [3.03, 3.52, 20.64], [0.0, 5.2, 21.84], [1.52, 2.65, 21.87], [1.52, 4.42, 22.97], [0.0, 1.75, 22.96], [0.0, 3.52, 24.07], [1.52, 0.9, 24.02], [1.52, 2.59, 24.93], [0.0, 8.81, 7.06], [1.52, 7.93, 7.84], [3.03, 10.48, 7.91], [3.03, 7.0, 8.93], [1.52, 9.65, 9.0], [1.51, 6.17, 10.03], [3.03, 8.73, 10.06], [1.52, 7.89, 11.27], [0.01, 10.51, 11.29], [0.0, 7.01, 12.51], [1.52, 9.64, 12.51], [1.52, 6.13, 13.6], [0.0, 8.76, 13.6], [0.0, 10.51, 14.68], [1.52, 7.88, 14.68], [0.0, 7.01, 15.92], [1.52, 9.64, 15.92], [1.52, 6.13, 17.17], [0.0, 8.76, 17.17], [0.0, 10.51, 18.25], [1.52, 7.88, 18.25], [1.52, 9.64, 19.34], [0.0, 7.01, 19.34], [1.51, 6.15, 20.57], [3.03, 8.73, 20.53], [3.03, 10.5, 21.69], [1.52, 7.88, 21.67], [1.52, 9.64, 22.76], [3.03, 7.01, 22.8], [3.03, 8.77, 23.83], [1.52, 6.25, 23.9], [1.52, 8.12, 24.84], [0.0, 14.06, 7.06], [1.52, 13.19, 7.84], [3.03, 15.73, 7.91], [3.03, 12.26, 8.93], [1.52, 14.9, 9.0], [1.51, 11.42, 10.03], [3.03, 13.98, 10.06], [1.52, 13.14, 11.27], [0.01, 15.76, 11.29], [0.0, 12.26, 12.51], [1.52, 14.89, 12.51], [1.52, 11.39, 13.6], [0.0, 14.01, 13.6], [0.0, 15.77, 14.68], [1.52, 13.14, 14.68], [0.0, 12.26, 15.92], [1.52, 14.89, 15.92], [1.52, 11.39, 17.17], [0.0, 14.01, 17.17], [0.0, 15.77, 18.25], [1.52, 13.14, 18.25], [1.52, 14.89, 19.34], [0.0, 12.26, 19.34], [1.52, 11.38, 20.53], [0.0, 14.04, 20.63], [0.0, 15.74, 21.93], [1.52, 13.21, 21.8], [1.52, 14.87, 23.02], [0.0, 12.24, 22.81], [0.0, 13.87, 24.05], [1.52, 11.34, 23.81], [1.51, 12.81, 24.89], [1.51, 15.05, 37.64], [3.03, 0.86, 37.74], [3.03, 0.87, 35.56], [1.51, 15.05, 35.58], [1.51, 15.06, 33.43], [3.03, 0.86, 33.44], [3.03, 0.87, 31.29], [1.51, 15.05, 31.28], [1.51, 15.06, 29.17], [3.03, 0.87, 29.12], [3.03, 0.85, 27.06], [1.51, 15.06, 27.01], [1.51, 11.9, 37.64], [3.03, 13.48, 37.74], [3.03, 13.48, 35.56], [1.51, 11.9, 35.58], [1.51, 11.9, 33.43], [3.03, 13.48, 33.44], [3.03, 13.47, 31.29], [1.51, 11.9, 31.27], [1.51, 11.91, 29.13], [3.03, 13.48, 29.14], [3.03, 13.53, 27.11], [1.51, 11.94, 26.95], [1.51, 8.75, 37.64], [3.03, 10.32, 37.74], [3.03, 10.33, 35.56], [1.51, 8.75, 35.58], [1.51, 8.75, 33.43], [3.03, 10.32, 33.44], [3.03, 10.33, 31.28], [1.51, 8.75, 31.27], [1.51, 8.75, 29.12], [3.03, 10.33, 29.08], [3.03, 10.34, 27.01], [1.51, 8.72, 26.95], [1.51, 5.59, 37.64], [3.03, 7.17, 37.74], [3.03, 7.17, 35.56], [1.51, 5.59, 35.58], [1.51, 5.6, 33.43], [3.03, 7.17, 33.44], [3.03, 7.18, 31.29], [1.51, 5.59, 31.28], [1.51, 5.58, 29.16], [3.03, 7.17, 29.13], [3.03, 7.12, 27.11], [1.51, 5.58, 27.01], [1.51, 2.44, 37.64], [3.03, 4.02, 37.74], [3.03, 4.02, 35.56], [1.51, 2.44, 35.58], [1.51, 2.44, 33.43], [3.03, 4.02, 33.44], [3.03, 4.01, 31.29], [1.51, 2.44, 31.28], [1.51, 2.44, 29.14], [3.03, 4.01, 29.13], [3.03, 4.04, 27.06], [1.51, 2.44, 27.0]], "relaxed_positions_A": [[0.0, 3.55, 7.06], [1.52, 2.68, 7.84], [3.03, 5.22, 7.91], [3.03, 1.75, 8.93], [1.52, 4.39, 9.0], [1.51, 0.91, 10.03], [3.03, 3.47, 10.06], [1.52, 2.63, 11.27], [0.01, 5.25, 11.29], [0.0, 1.75, 12.51], [1.52, 4.38, 12.51], [1.52, 0.88, 13.6], [0.0, 3.5, 13.6], [0.0, 5.26, 14.68], [1.52, 2.63, 14.68], [0.0, 1.75, 15.92], [1.52, 4.38, 15.92], [1.52, 0.88, 17.17], [0.0, 3.5, 17.17], [0.0, 5.26, 18.25], [1.52, 2.63, 18.25], [1.52, 4.38, 19.34], [0.0, 1.75, 19.34], [1.51, 0.9, 20.62], [3.03, 3.5, 20.63], [-0.0, 5.19, 21.86], [1.52, 2.64, 21.9], [1.52, 4.4, 22.99], [-0.0, 1.74, 22.98], [-0.0, 3.51, 24.08], [1.52, 0.89, 24.04], [1.52, 2.59, 24.93], [0.0, 8.81, 7.06], [1.52, 7.93, 7.84], [3.03, 10.48, 7.91], [3.03, 7.0, 8.93], [1.52, 9.65, 9.0], [1.51, 6.17, 10.03], [3.03, 8.73, 10.06], [1.52, 7.89, 11.27], [0.01, 10.51, 11.29], [0.0, 7.01, 12.51], [1.52, 9.64, 12.51], [1.52, 6.13, 13.6], [0.0, 8.76, 13.6], [0.0, 10.51, 14.68], [1.52, 7.88, 14.68], [0.0, 7.01, 15.92], [1.52, 9.64, 15.92], [1.52, 6.13, 17.17], [0.0, 8.76, 17.17], [0.0, 10.51, 18.25], [1.52, 7.88, 18.25], [1.52, 9.64, 19.34], [0.0, 7.01, 19.34], [1.51, 6.13, 20.56], [3.03, 8.73, 20.54], [3.03, 10.5, 21.71], [1.52, 7.86, 21.71], [1.52, 9.63, 22.78], [3.03, 7.0, 22.83], [3.03, 8.76, 23.85], [1.52, 6.23, 23.9], [1.52, 8.13, 24.84], [0.0, 14.06, 7.06], [1.52, 13.19, 7.84], [3.03, 15.73, 7.91], [3.03, 12.26, 8.93], [1.52, 14.9, 9.0], [1.51, 11.42, 10.03], [3.03, 13.98, 10.06], [1.52, 13.14, 11.27], [0.01, 15.76, 11.29], [0.0, 12.26, 12.51], [1.52, 14.89, 12.51], [1.52, 11.39, 13.6], [0.0, 14.01, 13.6], [0.0, 15.77, 14.68], [1.52, 13.14, 14.68], [0.0, 12.26, 15.92], [1.52, 14.89, 15.92], [1.52, 11.39, 17.17], [0.0, 14.01, 17.17], [0.0, 15.77, 18.25], [1.52, 13.14, 18.25], [1.52, 14.89, 19.34], [0.0, 12.26, 19.34], [1.52, 11.38, 20.53], [-0.0, 14.03, 20.62], [-0.0, 15.74, 21.94], [1.52, 13.2, 21.83], [1.52, 14.87, 23.03], [-0.0, 12.24, 22.83], [-0.0, 13.88, 24.07], [1.52, 11.34, 23.81], [1.52, 12.84, 24.89], [1.51, 15.06, 37.7], [3.03, 0.87, 37.8], [3.03, 0.88, 35.62], [1.51, 15.06, 35.64], [1.51, 15.07, 33.49], [3.03, 0.87, 33.5], [3.03, 0.88, 31.34], [1.51, 15.07, 31.34], [1.51, 15.07, 29.22], [3.03, 0.88, 29.18], [3.03, 0.86, 27.11], [1.51, 15.07, 27.05], [1.51, 11.91, 37.7], [3.03, 13.49, 37.8], [3.03, 13.49, 35.62], [1.51, 11.91, 35.64], [1.51, 11.91, 33.49], [3.03, 13.49, 33.5], [3.03, 13.49, 31.34], [1.51, 11.91, 31.32], [1.51, 11.91, 29.19], [3.03, 13.49, 29.19], [3.03, 13.53, 27.15], [1.51, 11.95, 26.99], [1.51, 8.76, 37.7], [3.03, 10.33, 37.8], [3.03, 10.34, 35.62], [1.51, 8.76, 35.64], [1.51, 8.76, 33.49], [3.03, 10.33, 33.5], [3.03, 10.34, 31.34], [1.51, 8.76, 31.32], [1.51, 8.76, 29.19], [3.03, 10.34, 29.14], [3.03, 10.34, 27.07], [1.51, 8.73, 26.99], [1.51, 5.6, 37.7], [3.03, 7.18, 37.8], [3.03, 7.18, 35.62], [1.51, 5.6, 35.64], [1.51, 5.61, 33.49], [3.03, 7.18, 33.5], [3.03, 7.18, 31.34], [1.51, 5.6, 31.34], [1.51, 5.59, 29.22], [3.03, 7.18, 29.19], [3.03, 7.15, 27.16], [1.51, 5.6, 27.05], [1.51, 2.45, 37.7], [3.03, 4.03, 37.8], [3.03, 4.03, 35.62], [1.51, 2.45, 35.64], [1.51, 2.45, 33.49], [3.03, 4.03, 33.5], [3.03, 4.02, 31.34], [1.51, 2.45, 31.33], [1.51, 2.45, 29.2], [3.03, 4.02, 29.18], [3.03, 4.04, 27.11], [1.51, 2.45, 27.02]], "largest_force_eV_per_A": 0.016}, "notes_on_the_results": {"known_limit": "Against measurements of liquid metals on crystals with a gap, this method's works of separation did worse than predicting no change. They are those of ideal, clean faces, and can be many times the measured ones, above all on diamond, SiC and nitrides. Our DFT code often warns that a k-mesh, which is shifted off Γ, lacks the crystal's symmetry. For 107 bulk crystals with that warning, the HSE06 gaps were within 0.1 eV of VASP's. Its effect on the slabs is untested. ", "warnings": ["LiRhO₂'s bare levels, and so the dipole, are those of its partly filled plane, and may be far from a real surface's. So may the line-up, where the crystals hardly bond."]}, "run_times": ["structure search with the learned potential PET-MAD and D3 (156 atoms): 245 s on 16 vCPUs (AMD EPYC).", "r²SCAN+rVV10 potentials and edges of a bulk crystal in our DFT code (4 atoms): 7 s on 16 vCPUs (AMD EPYC).", "HSE06 band edges of a bulk crystal in our DFT code (4 atoms): 5 s on 16 vCPUs (AMD EPYC).", "r²SCAN+rVV10 relaxation of a slab in our DFT code, 3 runs (60 to 156 atoms): 59 to 843 s each on 16 vCPUs (Intel Xeon).", "r²SCAN+rVV10 single point of a slab in our DFT code, 3 runs (60 to 156 atoms): 30 to 408 s each on 16 vCPUs (Intel Xeon)."]}